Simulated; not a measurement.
{"film": "amorphous In–W–Zn oxide (In:W:Zn = 3:1:2)", "defect": "an oxygen vacancy", "series": "Oxygen vacancies in amorphous In–W–Zn oxide (In:W:Zn = 3:1:2), from site to site", "method": "Plane-wave PAW DFT in our DFT code, at the one k-point (¼, ¼, ¼) and at the film's own fixed lattice. r²SCAN found the structures, with the middle of a smooth cutoff at 330 eV in the searches and then at 540 eV. HSE06, DD-PBE0 and HISS are single points at those structures, at 510 eV. DD-PBE0 has 1/ε∞ = 0.254 of exact exchange, by the film's calculated ε∞, and HISS is a double range-separated hybrid. An even number of electrons was relaxed without spin, and then tested for a lower magnetic state in r²SCAN, but in the hybrids' single points only at saddles with a narrow gap, and where W has about a fifth or more of r²SCAN's highest filled level. \"HSE06, relaxed\" is no single point, but has each structure converged again in HSE06. At each charge DFT relaxed starting structures about the site, and for a full shell that stayed there a learned potential proposed more. The lowest form at the site was taken, which needn't be the lowest in the cell. Where hops were searched, it then settled, step by step, into any lower minimum that it reaches with its electrons kept, either over less than 0.2 eV or, if that minimum is no hop away, by a way no higher than its lowest hop. Values are for the settled form unless they say otherwise. No search was made for single electrons on one or two W ions, which r²SCAN may not hold. A vacancy lies at that O site of the perfect film which is left over when all O are matched to those by the least movement, so it can move while trapped electrons stay on some of the same metals. An ionised one often settles at another site, and its main level then includes that move. Annealing, which wasn't done, would let an ionised one find lower sites and the glass close up further about it, and so raise its levels. Where no other start held two electrons, some moved metals or an O by 1 to 3 Å to make room for them, and how fast such a form arises is unknown. A hop moves an O or H by over 1.5 Å to another site, or changes what an H is bonded to. It keeps any trapped electrons at every minimum and saddle on its way, and in r²SCAN has a barrier back of at least 0.15 eV. Its barrier is r²SCAN's highest saddle over the start, with no zero-point energy or correction for images. Where it has several, those within 0.1 eV of that one were tested too, and some lower ones, as where its prefactor is large. Its rate adds the waiting time over any of them that lengthens the wait by a quarter or more in some method. An untested one may still be the slowest. A rate is along that one way, and counts no time in any minimum but the start. A hop's end may fall further. A single hop may be undone, so these aren't the activation energies of diffusion. Climbing-image nudged elastic bands (NEBs) ran towards the likeliest neighbouring minima. A saddle was sought at each hump, and any that converged was relaxed down both sides, until saddles, or NEBs with no hump, joined the two ends, or a few rounds had run. The lowest hops found are given, with each sort of end in turn. Rates are from harmonic transition-state theory with quantum modes and no thermal expansion, times Skodje and Truhlar's tunnelling factor for a parabolic barrier. A prefactor is one saddle's rate divided by exp(−barrier/kT), so it includes the zero-point energy, which the barrier leaves out. Every method's rate has r²SCAN's prefactor, in which any other mode within 15 cm⁻¹ of zero counts as 15. The modes are the whole cell's, at the lower cutoff. Structures and charges are r²SCAN's. A metal counts as bonded to O and to H within 2.65 and 2.45 Å for In, 2.55 and 2.25 Å for W and 2.5 and 2.25 Å for Zn. A bond to O is broken or made if it passes that by 0.15 Å on both sides. Coordinates are in Å from the O, the vacant site, the H or the middle of two H.", "film's_making": "The film is modelled by 6 cubic and periodic cells of 155 atoms, with no surface and no hydrogen of their own. They're fully oxidised (In at +3, W at +6, Zn at +2), so no cation dopes them, and they have no carriers. A learned potential cooled each from a melt, at 30 K/ps from 1,900 to 700 K, at no pressure. Its cations began mixed at random, and cells so small can't show whether they would separate. r²SCAN relaxed the cells to zero pressure, though a cube keeps a shear stress, mostly of 1 to 2 GPa, and aged them: it put a vacancy (neutral, and +2) or a proton at each O, or a hydride beside each metal atom, relaxed, undid that and relaxed again, and kept forms that were over 0.04 eV lower with no O–O or metal–metal bond. A wider search can still find lower ones. A sputtered or ALD film isn't made so, and its structure may differ.", "known_errors": "A random sample of defects was repeated, across some tens of amorphous oxides of In or Sn with various other cations. At the same structures, 55 r²SCAN barriers differed in VASP by 0.04 eV (root mean square; 5% of their mean). Against the RPA at the same structures, 227 barriers differed by 14% of their mean in r²SCAN, 8% in HSE06, 7% in DD-PBE0 and 18% in HISS (root mean squares). On average r²SCAN's were 7% lower, and HISS's 7% higher. The following tests are of the same methods in amorphous In–Ga–Zn oxides, and not in this film. At 34 sites r²SCAN's search was repeated with twice the effort and another seed. Of their 50 lowest barriers, 37 stayed within 0.05 eV. The rest moved by a median of 24%, and three several-fold, mostly as the defect began in another form. At the full cutoff and with opposite finite differences, 12 hops' r²SCAN prefactors moved by 0.08 of a decade (root mean square; 20%), but the harmonic approximation itself wasn't tested. Converged again in cells eight times as large, in r²SCAN at the lower cutoff, 61 barriers moved by 0.10 eV (root mean square; 12% of their mean), and most where the defect rearranges the film widely. Nine more had saddles whose filled level lay over r²SCAN's conduction edge or within 0.3 eV of it, and at least four of those ionised. Even with their electrons kept at the defect, the nine fell by 25% on average (17% in HSE06 at those structures), and two by over 75%. ", "lab_check": "Nothing that this method gives for defects in this film has been checked against measurements. Against six measured amorphous oxides with Sn or Mg, HSE06's gaps were on average 31% too narrow, and HISS's and DD-PBE0's 12 and 15% off (root mean squares). What follows is of the same method in oxides of In, Ga and Zn alone. We found no measured barrier or rate that is known to be this defect's, so these values are unchecked. Models of films' anneals and transistors' drift that were built on like calculations have missed their tests against measurements.", "cell": {"atoms": "In30 W10 Zn20 O95", "side_Å": 12.66, "film's_density_g/cm³": 6.67}, "site": "cell 4, site 107 (In2Zn2), an O that was chosen at random, apart from its cell's others", "charges": [{"charge": "+2", "start": {"vacant_O_site_in_the_perfect_film": {"its_metals_(and_how_many_O_each_has)": "Zn at 1.93 Å (4 O), Zn at 1.95 Å (5 O), In at 2.15 Å (6 O), In at 2.21 Å (5 O)", "Bader_charge_e": -1.27, "electron's_potential_energy_over_the_mean_at_O_eV": 0.23}}, "search": "12 relaxations at neighbouring places, 18 NEBs and 22 saddles", "hops": [{"hop": "the vacancy moves", "saddles_on_the_way": 1, "film's_change": {"furthest_move": "O by 2.59 Å", "move_over_0.5_Å": "1 O and 1 In", "bonds_broken": "1 In–O and 1 Zn–O", "bonds_made": "2 In–O and 1 Zn–O"}, "saddle": {"its_unstable_mode_moves_most": "O", "moving_O's_metals": "Zn at 1.80 Å (4 O), In at 2.07 Å (5 O), In at 2.32 Å (5 O)", "atoms_within_3.5_Å_of_the_moving_O_xyz": "O 0.00 0.00 0.00; Zn 0.99 0.21 1.49; In 0.40 0.40 -2.00; In -2.13 0.91 0.05; O -2.24 -0.92 1.04; O -1.55 1.08 -1.92; In -0.75 -2.35 1.18; O -0.18 -1.57 -2.70; O 2.23 1.33 -1.89; O 0.16 1.05 3.09; O 0.61 -1.57 2.87; O 0.94 -3.19 -0.57", "imaginary_wavenumber_cm⁻¹": 70}, "end": {"metals_about_the_emptied_site": "In2Zn2"}, "end_over_the_start_eV": {"r²SCAN": -0.55, "HSE06": -0.49, "DD-PBE0": -0.49, "HISS": -0.42}, "barrier_eV": {"r²SCAN": 0.67, "HSE06": 0.67, "DD-PBE0": 0.67, "HISS": 0.65}, "barrier's_range_across_methods": {"eV": 0.03, "percent_of_their_mean": 4}, "zero-point_change_eV": 0.03, "rates": {"100 °C": {"prefactor_THz": 1.6, "log10_of_the_rate_per_second": {"r²SCAN": 3.2, "HSE06": 3.1, "DD-PBE0": 3.1, "HISS": 3.5}, "range_in_decades": 0.4}, "250 °C": {"prefactor_THz": 2.0, "log10_of_the_rate_per_second": {"r²SCAN": 5.9, "HSE06": 5.8, "DD-PBE0": 5.8, "HISS": 6.1}, "range_in_decades": 0.3}, "400 °C": {"prefactor_THz": 2.1, "log10_of_the_rate_per_second": {"r²SCAN": 7.3, "HSE06": 7.3, "DD-PBE0": 7.3, "HISS": 7.5}, "range_in_decades": 0.2}}}, {"hop": "the vacancy moves", "saddles_on_the_way": 1, "film's_change": {"furthest_move": "O by 2.95 Å", "move_over_0.5_Å": "4 O, 2 Zn and 1 In", "bonds_broken": "1 In–O and 2 Zn–O", "bonds_made": "2 In–O and 1 Zn–O"}, "saddle": {"its_unstable_mode_moves_most": "O", "moving_O's_metals": "Zn at 1.88 Å (5 O), In at 2.03 Å (5 O), In at 2.15 Å (5 O)", "atoms_within_3.5_Å_of_the_moving_O_xyz": "O 0.00 0.00 0.00; Zn 1.51 -0.36 1.06; In -1.47 1.33 -0.46; In 0.92 -0.37 -1.90; O 1.82 -1.69 -0.43; O -0.86 0.69 -2.37; O -1.91 1.12 1.77; O 0.71 0.50 2.80; In 0.41 -3.04 0.44; O -0.45 3.18 0.18; O 1.23 -2.13 2.44", "imaginary_wavenumber_cm⁻¹": 95}, "end": {"metals_about_the_emptied_site": "In3Zn"}, "end_over_the_start_eV": {"r²SCAN": -0.83, "HSE06": -0.8, "DD-PBE0": -0.8, "HISS": -0.82}, "barrier_eV": {"r²SCAN": 0.78, "HSE06": 0.8, "DD-PBE0": 0.8, "HISS": 0.84}, "barrier's_range_across_methods": {"eV": 0.06, "percent_of_their_mean": 8}, "zero-point_change_eV": 0.0, "rates": {"100 °C": {"prefactor_THz": 3.7, "log10_of_the_rate_per_second": {"r²SCAN": 2.1, "HSE06": 1.8, "DD-PBE0": 1.8, "HISS": 1.2}, "range_in_decades": 0.8}, "250 °C": {"prefactor_THz": 3.9, "log10_of_the_rate_per_second": {"r²SCAN": 5.1, "HSE06": 4.9, "DD-PBE0": 4.9, "HISS": 4.5}, "range_in_decades": 0.6}, "400 °C": {"prefactor_THz": 4.0, "log10_of_the_rate_per_second": {"r²SCAN": 6.8, "HSE06": 6.6, "DD-PBE0": 6.6, "HISS": 6.3}, "range_in_decades": 0.5}}}, {"hop": "the vacancy moves", "saddles_on_the_way": 2, "film's_change": {"furthest_move": "O by 2.32 Å", "move_over_0.5_Å": "10 O, 1 In and 1 Zn", "bonds_broken": "4 In–O, 1 W–O and 1 Zn–O", "bonds_made": "5 In–O and 1 Zn–O"}, "saddle": {"its_unstable_mode_moves_most": "O", "moving_O's_metals": "Zn at 1.89 Å (4 O), In at 2.05 Å (5 O)", "atoms_within_3.5_Å_of_the_moving_O_xyz": "O 0.00 0.00 0.00; Zn 1.63 0.72 -0.63; In -1.42 -1.38 -0.53; W -0.52 2.16 1.45; O 1.17 2.34 0.64; Zn 1.44 -2.22 0.74; O -0.14 0.69 2.67; O -2.00 -1.34 1.67; O 0.58 -1.82 2.38; O 1.42 1.23 -2.50; O -2.34 1.63 1.71; O -3.27 -0.40 -0.77; O -0.91 -2.25 -2.38; Zn -3.31 0.08 1.12", "imaginary_wavenumber_cm⁻¹": 181}, "end": {"metals_about_the_emptied_site": "In2WZn"}, "end_over_the_start_eV": {"r²SCAN": -0.85, "HSE06": -0.78, "DD-PBE0": -0.78, "HISS": -0.66}, "barrier_eV": {"r²SCAN": 0.85, "HSE06": 1.05, "DD-PBE0": 1.05, "HISS": 1.2}, "barrier's_range_across_methods": {"eV": 0.34, "percent_of_their_mean": 33}, "zero-point_change_eV": -0.04, "rates": {"100 °C": {"prefactor_THz": 49.0, "log10_of_the_rate_per_second": {"r²SCAN": 2.2, "HSE06": -0.5, "DD-PBE0": -0.5, "HISS": -2.5}, "range_in_decades": 4.7}, "250 °C": {"prefactor_THz": 43.0, "log10_of_the_rate_per_second": {"r²SCAN": 5.4, "HSE06": 3.5, "DD-PBE0": 3.5, "HISS": 2.1}, "range_in_decades": 3.3}, "400 °C": {"prefactor_THz": 41.0, "log10_of_the_rate_per_second": {"r²SCAN": 7.2, "HSE06": 5.7, "DD-PBE0": 5.7, "HISS": 4.7}, "range_in_decades": 2.6}}}], "notes": ["At the start, relaxing in HSE06 led to another structure, with a move of 0.6 Å, so that has no value."]}, {"charge": "0", "start": {"vacant_O_site_in_the_perfect_film": {"its_metals_(and_how_many_O_each_has)": "Zn at 1.93 Å (4 O), Zn at 1.95 Å (5 O), In at 2.15 Å (6 O), In at 2.21 Å (5 O)", "Bader_charge_e": -1.27, "electron's_potential_energy_over_the_mean_at_O_eV": 0.23}, "trapped_electrons": {"of_the_highest_filled_level": "Zn with 3 O has 18% (and gains 0.50 e), Zn with 3 O has 18% (and gains 0.54 e)", "closest_of_those_metals": "Zn–Zn at 2.48 Å, against 3.32 in the perfect film"}}, "search": "13 relaxations at neighbouring places, 14 NEBs and 15 saddles", "ionising": "It can give electrons to the conduction band. In r²SCAN the lowest such way found has its top 0.65 eV over the start. That is only an upper bound, and has no rate, since the band lies well over its true edge at this k-point. That way is lower than any hop that was found at this charge, so in r²SCAN it would probably ionise first.", "hops": [{"hop": "the vacancy moves", "saddles_on_the_way": 1, "film's_change": {"furthest_move": "O by 2.38 Å", "move_over_0.5_Å": "1 O and 2 In", "bonds_broken": "2 In–O and 1 Zn–O", "bonds_made": "1 In–O and 2 Zn–O"}, "saddle": {"its_unstable_mode_moves_most": "O", "moving_O's_metals": "In at 2.03 Å (5 O), Zn at 2.11 Å (4 O), In at 2.13 Å (5 O)", "atoms_within_3.5_Å_of_the_moving_O_xyz": "O 0.00 0.00 0.00; In -1.59 0.18 1.25; Zn 1.52 1.31 0.67; In 1.40 -1.54 -0.42; O 2.65 0.20 -0.72; Zn 1.37 -0.66 2.39; O 1.05 2.76 -0.54; O -1.04 2.26 1.71; O -1.62 -2.03 1.67; O 1.22 -2.42 1.53; Zn -1.99 -0.35 -2.38; O 0.74 0.81 -2.99; O 0.19 -3.02 -1.33", "imaginary_wavenumber_cm⁻¹": 169}, "end": {"trapped_electrons": {"of_the_highest_filled_level": "In with 4 O has 22% (and gains 0.71 e), Zn with 3 O has 21% (and gains 0.44 e)", "closest_of_those_metals": "In–Zn at 2.70 Å, against 3.67 in the perfect film"}, "metals_about_the_emptied_site": "In3Zn"}, "end_over_the_start_eV": {"r²SCAN": 0.04, "HSE06": -0.08, "DD-PBE0": -0.08, "HISS": -0.22}, "barrier_eV": {"r²SCAN": 1.36, "HSE06": 1.55, "DD-PBE0": 1.63, "HISS": 1.91, "HSE06, relaxed": 1.55}, "barrier's_range_across_methods": {"eV": 0.56, "percent_of_their_mean": 35}, "zero-point_change_eV": -0.04, "rates": {"100 °C": {"prefactor_THz": 12.0, "log10_of_the_rate_per_second": {"HSE06": -7.9, "DD-PBE0": -9.0, "HSE06, relaxed": -7.9}, "range_in_decades": 1.0}, "250 °C": {"prefactor_THz": 11.0, "log10_of_the_rate_per_second": {"HSE06": -1.9, "DD-PBE0": -2.7, "HSE06, relaxed": -2.0}, "range_in_decades": 0.7}, "400 °C": {"prefactor_THz": 10.0, "log10_of_the_rate_per_second": {"HSE06": 1.4, "DD-PBE0": 0.8, "HSE06, relaxed": 1.4}, "range_in_decades": 0.6}}, "notes": ["At the saddle, in r²SCAN and HISS, the highest filled level lies over the conduction edge or within 0.3 eV of it, so in a larger cell the band may take its electrons.", "At the saddle, in HISS, two electrons are unpaired, though the structure was found without spin.", "At the end, relaxing in HSE06 led to another structure, with a move of 0.8 Å, so that has no value."]}], "notes": ["The search went on past any minimum in which its electrons stayed on the same two metals, or in the same lone pair of a Sn, Sb or Ge, and counted that as its own site."]}], "note_on_the_runs": "A run of rough relaxations has up to four, with the time of all and the steps of the longest.", "run_times": ["rough r²SCAN relaxations of a search, in our DFT code, 7 runs (154 atoms): 72 to 1,788 s each on 4 vCPUs (AMD EPYC, Intel Xeon).", "rough r²SCAN bands, with their saddles and descents, in our DFT code, 32 runs (154 atoms): 331 to 5,100 s each on 4 vCPUs (AMD EPYC, Intel Xeon).", "r²SCAN saddle search and single point, in our DFT code, 6 runs (154 atoms): 345 to 997 s each on 8 vCPUs (Intel Xeon).", "single points in HSE06, DD-PBE0, HISS, with the search for lower states, in our DFT code, 7 runs (154 atoms): 672 to 1,430 s each on 16 vCPUs (AMD EPYC, Intel Xeon).", "HSE06 saddle search and single point, in our DFT code, 2 runs (154 atoms): 1,019 to 1,091 s each on 16 vCPUs (AMD EPYC).", "r²SCAN relaxation and single point, in our DFT code, 4 runs (154 atoms): 273 to 545 s each on 8 vCPUs (AMD EPYC, Intel Xeon).", "HSE06 relaxation and single point, in our DFT code, 4 runs (154 atoms): 432 to 1,199 s each on 16 vCPUs (AMD EPYC, Intel Xeon).", "the whole cell's rough r²SCAN force constants, by finite differences, in our DFT code (154 atoms): 2,518 s on 16 vCPUs (AMD EPYC).", "the whole cell's rough r²SCAN force constants, by finite differences, in our DFT code, 5 runs (154 atoms): 150 to 193 s each on one H100.", "HSE06 saddle search and single point, in our DFT code, 2 runs (154 atoms): 33 to 53 s each on one H100.", "single points in HSE06, DD-PBE0, HISS, with the search for lower states, in our DFT code (154 atoms): 322 s on one H100."]}